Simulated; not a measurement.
{"formula": "BaBe2(AsO4)2", "space_group": "P-3m1", "property": "Bader charges", "method": {"name": "r²SCAN, with Bader's analysis of the density", "program": "our DFT code", "known_error": "In our tests on over 100 crystals, our DFT code's and VASP's mean charges of an element differed by 0.01 e in the median, and by about 0.3 e at most, in perchlorates, where our DFT code's match a calculation with all the electrons."}, "notes": ["A Bader charge is not an oxidation state: in a salt it's usually smaller, and in an alloy it also counts how the atoms share the space.", "Our own script averages the atoms' charges, and gives any maximum of the density on a bond between two like atoms of a non-metal or metalloid to those atoms.", "The remaining notes are on the crystal's structure and ground state.", "The gap in r²SCAN is typically 20 to 30% too narrow, by our tests."], "structure": {"cell": {"a": 5.236, "c": 7.67}, "sites": [["Ba", "1a", 0, 0, 0], ["Be", "2d", "1/3", "2/3", 0.2886], ["As", "2d", "1/3", "2/3", 0.7076], ["O", "2d", "1/3", "2/3", 0.4938], ["O", "6i", 0.4971, 0.5029, 0.2018]], "relaxed_in": "r²SCAN", "starting_structure": "a guess, made by putting other elements into another crystal's structure, and relaxing or resizing it with learned potentials"}, "values": {"mean_charges_e": {"Ba": 1.72, "Be": 1.77, "As": 2.91, "O": -1.39}, "mean_basin_volumes_Å3": {"Ba": 25.8, "Be": 1.3, "As": 7.8, "O": 16.1}}, "ground_state": {"method": "r²SCAN", "program": "our DFT code", "energy_above_hull_meV_per_atom": 0, "magnetic_order": "none"}, "notes_on_the_results": {"notes": ["The basins leave out 5% of the cell, where the density is under 0.001 electrons per bohr³."]}, "run_times": {"this_property": ["Our DFT code, r²SCAN single point with Bader charges (13 atoms, 240 k-points): 22 s on 4 vCPUs (Intel Xeon)."]}}